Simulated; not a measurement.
{"reaction": "HfCp2Cl2 + HOSiH2OSiH2OH → Hf(OSiH2OSiH2OH)CpCl2 + CpH", "site": "HOSiH2OSiH2OH stands for a pair of neighbouring silanols. The surface is silica.", "what": "Exchange. It was sought as a relay, in which the first OH binds to the molecule's centre and gives its H to the second OH, which gives its own to the ligand.", "abbreviations": {"CpH": "cyclopentadiene, C5H6", "Cp": "cyclopentadienyl, C5H5"}, "about": "In area-selective deposition, unwanted growth often starts at a few sites or flaws of the surface that should stay bare. This is one first reaction at such a site, of a precursor, a fragment of one, an inhibitor, a co-reactant or a by-product. The second reactant is a small molecule that stands for one site of a surface, and its other groups only cap the bonds that would go on into the solid. It's free in the gas, so it lacks the solid's stiffness, crowding and neighbouring sites, and a cap that bends round and binds can set a value or a trend. Each molecule is taken as a monomer, though some dimerise, as many of Al's do. The entropies and rates are those of two free molecules, so they don't give a chance of sticking to a surface. The reaction was listed by rule, so the same pair may react faster in another way, and its molecules may never have been made. A complex may be held by a cap, and needn't be the lowest. Formulas show which atoms were joined at the start, and no multiple bonds.", "method": {"program": "PySCF 2.15.1, in Gaussian basis sets with density fitting. Elements beyond Kr have scalar-relativistic core potentials, and lighter ones no relativity.", "search": "The learned potential OrbMol-v2 searched each molecule's shapes, conformers and spins. It sought the path from random guesses with the bonds half made, and by drawing the free molecules together, and followed each saddle down on both sides. Isomers of one complex are taken to interconvert freely.", "structures": "The lowest few forms of each molecule and the lowest path's saddles were relaxed in ωB97X-D3(BJ), in def2-TZVP with def2-SVP on C and H. So were that path's intermediates, and the reactants' complex and the deepest one where the potential binds them by over 34 kJ/mol, in one whole spin. That functional also gave the harmonic vibrations (by finite differences), the dipoles, the Mayer bond orders and the Hirshfeld charges, whose free atoms are spherical, spin-restricted Hartree–Fock ones.", "energies": "Single points on those structures in def2-TZVPD, with no counterpoise correction. ωB97M-V is the main method, and each molecule has the spin that is lowest in it. Open shells are unrestricted, and so is a singlet saddle, pair's complex or molecule with a partly filled d shell, where ωB97X-D3(BJ) finds that lower. Those states were tested for stability only in that functional, from which the others start. The d⁰ molecules of Cr, Ru and Os were tested too, unless a doubt says otherwise, but are taken as open shells only where all four functionals prefer that by 8 kJ/mol or more, since exact exchange favours it. Other singlet molecules are restricted and untested. r²SCAN has no exact exchange, and usually puts barriers too low. Spin–orbit coupling is left out, but for the levels of free O, OH and halogen atoms, which are from separate first-order PBE0 runs in our DFT code.", "thermal_terms": "Ideal gases at 1 bar, of rigid rotors with unscaled harmonic vibrations, each in one conformer. The entropy of modes under about 100 cm⁻¹ is damped by Grimme's formula. All the methods share these terms."}, "known_errors": ["Against measurements on small molecules, ωB97M-V missed three of our five marks. Its reaction enthalpies are off by 7 kJ/mol on average (8%) in 27 cases with no transition metal, which passed, and by 20 (24%) in 14 with one, which missed. Its 16 rates of abstraction are off threefold on average, which passed. Its 12 other rates are off twentyfold, and their changes between like cases by 106%, which missed. The worst are its only two of transition metals: Ti(NMe2)4 with NH3 is ten million times too slow, for no known reason, and Fe(CO)4 with H2, which changes spin, 20,000 times too fast. Its 20 activation energies are off by 7 kJ/mol (42%), which missed. In that order CCSD(T), which lacks that Ti case, is off by 6%, 16%, elevenfold, eightfold and 21%. Four more cases have no calculated rate. Nearly all the rates are of silanes and germanes, and none is of Mo, W, Ru, Rh or Ir, nor of an exchange between centres, a silylation, an addition to an oxo or a transfer of O.", "In 47 random cases with a rate, most of them small, a separate search from other random starts gave one over ten times higher in 1 (2%), by 300,000 times, and over ten times lower in 2.", "DFT refines only the potential's lowest saddle for a stage, unless that fails. ", "No site's model was checked against a measurement on a surface. So a small difference between two sites may be chance."], "molecules": {"HfCp2Cl2": {"spin": "singlet", "reacting_bonds": ["Hf–C 2.48 Å, order 0.39; summed over that group's 5 donor atoms, 1.80"], "charges_e": ["Hf +0.51"], "dipole_D": 4.73, "symmetry_number": 2}, "HOSiH2OSiH2OH": {"spin": "singlet", "reacting_bonds": ["H–O 0.97 Å, order 0.93", "H–O 0.96 Å, order 0.94"], "dipole_D": 2.44, "symmetry_number": 1}, "Hf(OSiH2OSiH2OH)CpCl2": {"search": "This form is from a further search, which drew its ligands' loose donor atoms to the metal. It's 5 kJ/mol under the first search's in ωB97M-V, from which the path was sought.", "spin": "singlet", "reacting_bonds": ["Hf–O 1.97 Å, order 0.94", "H–O 0.97 Å, order 0.88"], "charges_e": ["Hf +0.62"], "dipole_D": 5.23, "symmetry_number": 1}, "CpH": {"spin": "singlet", "reacting_bonds": ["H–C 1.11 Å, order 0.92"], "dipole_D": 0.49, "symmetry_number": 2}}, "doubts": ["Some of these results are doubtful; see the notes after them."], "notes_on_the_results": {"doubts": ["In the product the new group has bent back and binds the metal again (Hf–O 2.38 Å, order 0.31), which lowers its enthalpy and entropy. A surface may not allow that, unless it's by a neighbouring group of the site itself.", "On the potential the singlet saddle's descent towards the reactants stops in a strained form, about 36 kJ/mol over them. The way between the two wasn't sought, so the barrier may be higher.", "Only one of the two searches found the lowest saddle, and it found no other near it. So this pair's saddles are easily missed, and a far lower one may exist."]}, "run_times": ["search over shapes, conformers and spins, with the learned potential OrbMol-v2, 4 runs (11 to 23 atoms): 20 to 182 s each on 4 vCPUs (AMD EPYC, Intel Xeon).", "ωB97X-D3(BJ) relaxations and vibrations, and single points in four functionals, in PySCF, 3 runs (23 atoms): 2,091 to 4,021 s each on 16 vCPUs (AMD EPYC, Intel Xeon).", "ωB97X-D3(BJ) relaxations and vibrations, and single points in four functionals, in PySCF (11 atoms): 267 s on 8 vCPUs (AMD EPYC).", "ωB97X-D3(BJ) relaxations and vibrations, and single points in four functionals, in PySCF (11 atoms): 154 s on 4 vCPUs (AMD EPYC).", "search for a reaction's path, with the learned potential OrbMol-v2, 2 runs (34 atoms): 1,747 to 3,149 s each on 16 vCPUs (AMD EPYC, Intel Xeon).", "ωB97X-D3(BJ) saddle search and vibrations, and single points in four functionals, in PySCF, 3 runs (34 atoms): 6,885 to 8,031 s each on 32 vCPUs (AMD EPYC, Intel Xeon).", "ωB97X-D3(BJ) relaxation of a complex, its vibrations, and single points in four functionals, in PySCF, 4 runs (34 atoms): 6,841 to 8,131 s each on 32 vCPUs (AMD EPYC, Intel Xeon).", "search for forms with a further donor on the metal, with the learned potential OrbMol-v2 (23 atoms): 73 s on 8 vCPUs (Intel Xeon)."]}